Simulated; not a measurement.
{"material": "Fm-3m CeO₂(110) on I-42d CuBSe₂(101)", "family": "junctions of semiconductors and insulators", "design": {"substrate": "CuBSe2", "film": "CeO2", "fit": 1}, "method": "One abrupt interface between two stoichiometric slabs in vacuum, at 0 K, with the film strained to the substrate. Indices are on the axes of each space group's standard setting. Each crystal was relaxed beforehand in r²SCAN+rVV10 in VASP. The learned potential PET-MAD ranked its faces and endings, and with D3 chose the arrangement, and but for magnetic metals and some other magnets set the film's thinning and inner displacements and each slab's far face, which DFT holds as they are. r²SCAN+rVV10 in our DFT code (PAW, 480 eV, dipole correction) relaxed up to 6 Å on each side of the interface, and the same atoms of each slab alone, for up to three pairs of endings. The values are those of the pair with the highest work of separation less the cost of its two cuts, which is the potential's less what the bare slabs gain in DFT. Band edges are those of the unstrained bulk crystals in HSE06, plus any spin–orbit shift from r²SCAN in VASP, lined up by the atoms' potentials in each slab's middle, and followed to the interface along any field there.", "check_against_measurements": {"summary": "The valence offsets were compared with published measurements on 103 pairs, whatever face was measured, and the conduction offsets on 40, many of them derived from measured gaps. They were 0.91 and 0.93 eV off (root mean square). Half of the valence offsets were within 0.38 eV, but 19 missed by over 1 eV, and the worst by 3.9 eV. Sorted afterwards, those with a face that is said to be made neutral by a partly filled plane, or with a warning of a field, did no better than predicting no change, and those with a gap of over 6 eV were about 1.2 eV off. The work and the dipole are unchecked. About a fifth of the library was added after this comparison: most of its magnets, ordered alloys and semimetals, every crystal of over 24 atoms, and those with Pr, Nd or a noble gas.", "properties": {"valence offset": {"bar": "missed, with a mean error in a change of 0.92 eV, against a bar of 0.35 and 1.76 for predicting no change", "least_change_taken_as_resolved": "0.95 eV"}, "conduction offset": {"bar": "missed, with a mean error in a change of 0.70 eV, against a bar of 0.35 and 1.42 for predicting no change", "least_change_taken_as_resolved": "0.95 eV"}}}, "known_limit": "Our DFT code often warns that a k-mesh, which is shifted off Γ, lacks the crystal's symmetry. For 107 bulk crystals with that warning, the HSE06 gaps were within 0.1 eV of VASP's. Its effect on the slabs is untested.", "warnings": ["Nothing tests how far the two crystals would react in time, or whether this interface could be grown. Other faces, endings or oxygen contents can give very different values."], "caution": "Some of these results are doubtful; see the notes after them.", "substrate": {"formula": "CuBSe2", "space_group": "I-42d", "lattice_lengths_A": [5.273, 5.273, 9.643], "face": "(101)", "cells_in_the_ending": 1, "outer_planes_before_relaxing": "Cu, Se at 0.6 Å, Cu at 1.2 Å, Se at 1.9 Å", "on_the_relaxed_bare_face": "each element's outermost atom lies at a depth of 0.0 Å for Se, 0.3 Å for Cu and 1.9 Å for B", "hse06_gap_eV": 2.34, "r2scan_rvv10_gap_without_spin_orbit_coupling_eV": 1.66, "spin_orbit_coupling_included": true, "bare_ionisation_energy_eV": 5.24, "bare_electron_affinity_eV": 2.9}, "film": {"formula": "CeO2", "space_group": "Fm-3m", "lattice_lengths_A": [5.422, 5.422, 5.422], "face": "(110)", "cells_in_the_ending": 1, "outer_planes_before_relaxing": "CeO₂, CeO₂ at 1.9 Å", "on_the_relaxed_bare_face": "each element's outermost atom lies at a depth of 0.0 Å for O and 0.1 Å for Ce", "note": "The lattice lengths are the unstrained crystal's, and the bare levels the strained film's.", "hse06_gap_eV": 3.48, "r2scan_rvv10_gap_without_spin_orbit_coupling_eV": 2.23, "spin_orbit_coupling_included": true, "bare_ionisation_energy_eV": 6.01, "bare_electron_affinity_eV": 2.53}, "fit": "3 cells of CeO₂(110) on 2 of CuBSe₂(101), with [001] along [010], in 58.0 Å² and 154 atoms; the film is strained by −2.8% and −4.5% in the plane and +4.0% along its normal", "values": {"valence_offset_eV": -2.46, "conduction_offset_eV": -1.33, "work_of_separation_J_per_m2": 0.94, "shortest_distance_across_A": 1.84, "interface_dipole_eV": -1.7, "alignment": "staggered (type II), with the lower conduction edge in CeO₂ and the higher valence edge in CuBSe₂"}, "standard_errors": {"valence_offset_eV": 0.2, "conduction_offset_eV": 0.2, "interface_dipole_eV": 0.2}, "definitions": {"valence_offset_eV": "The film's valence edge less the substrate's.", "conduction_offset_eV": "The film's conduction edge less the substrate's.", "work_of_separation_J_per_m2": "The energy to part the interface into two relaxed slabs, with the film still strained.", "shortest_distance_across_A": "The shortest distance between an atom of the substrate and one of the film.", "interface_dipole_eV": "How far joining raises the film's levels against the substrate's, from where a common vacuum level puts them.", "standard_errors": "Rough allowances for tied endings, a field in a slab, charge in r²SCAN's bands or a semimetal's gap on the k-mesh. They aren't statistical, and leave out the method's own error."}, "search": ["the learned potential PET-MAD, with D3's dispersion, relaxed 32 placings of 2 pairs of endings, and has a work of separation of 1.09 J/m² for this one", "CuBSe₂ ends, before relaxing and in one cell of its face, in Cu, Se at 0.6 Å, Cu at 1.2 Å, Se at 1.9 Å", "CeO₂ ends, before relaxing and in one cell of its face, in CeO₂, CeO₂ at 1.9 Å"], "other_endings": ["in the same DFT with CuBSe₂ ending in Se, B at 0.4 Å, Se at 0.9 Å, B at 1.5 Å, which ranks 0.61 J/m² behind: valence offset −0.43 eV, conduction offset +0.71 eV, dipole −0.16 eV and work of separation 0.33 J/m², with a bare ionisation energy of 5.74 eV for CuBSe₂ and O–Se nearest across (its joined cell's furthest atom, of B, moved 0.87 Å)"], "bonding": "shortest distance across 1.84 Å (O–Cu, the film's atom first); contacts within 1.17 times their covalent radii and 0.7 Å of both atoms' shortest: O–Cu 6.9 per nm² at 1.84–2.11 Å, Ce–Se 5.2 per nm² at 3.15–3.46 Å, Ce–Cu 1.7 per nm² at 3.63 Å", "structure": {"cell_A": [[5.273, 0.0, 0.0], [0.0, 10.991, 0.0], [0.0, 0.0, 51.2]], "symbols": "Se B Se B Se Cu Se Cu Se B Se B Se Cu Se Cu Se B Se B Se Cu Se Cu Se B Se B Se Cu Se Cu Se B Se B Se Cu Se Cu Se B Se B Se Cu Se Cu Se B Se B Se Cu Se Cu Se B Se B Se Cu Se Cu Ce O O Ce O O Ce O O Ce O O Ce O O Ce O O Ce O O Ce O O Ce O O Ce O O Ce O O Ce O O Ce O O Ce O O Ce O O Ce O O Ce O O Ce O O Ce O O Ce O O Ce O O Ce O O Ce O O Ce O O Ce O O Ce O O Ce O O Ce O O Ce O O Ce O O", "substrate_atoms": 64, "positions_from_the_learned_potential_A": [[3.92, 0.52, 6.85], [2.93, 1.99, 7.74], [3.73, 3.81, 7.55], [5.27, 10.91, 8.27], [1.24, 1.63, 8.67], [5.22, 3.47, 9.4], [1.57, 5.07, 10.03], [2.64, 1.29, 10.56], [3.95, 3.1, 11.37], [2.63, 4.66, 11.75], [1.08, 0.86, 12.32], [5.27, 2.55, 12.9], [1.32, 4.12, 13.26], [2.64, 0.44, 14.05], [4.2, 2.13, 14.63], [2.64, 3.82, 15.21], [1.32, 0.13, 16.0], [5.27, 1.7, 16.37], [1.08, 3.39, 16.94], [5.27, 5.08, 17.52], [3.96, 1.16, 17.89], [2.64, 2.97, 18.68], [4.19, 4.65, 19.27], [5.25, 0.84, 19.87], [1.31, 2.67, 20.6], [5.24, 4.19, 21.04], [3.68, 0.41, 21.58], [2.59, 2.16, 22.15], [4.0, 3.63, 22.61], [0.2, 0.05, 22.98], [1.71, 1.57, 23.87], [0.71, 3.25, 25.02], [1.28, 6.02, 6.85], [0.29, 7.49, 7.74], [1.09, 9.31, 7.55], [2.63, 5.41, 8.27], [3.87, 7.13, 8.67], [2.58, 8.97, 9.4], [4.2, 10.56, 10.03], [0.0, 6.79, 10.56], [1.32, 8.59, 11.37], [5.27, 10.15, 11.75], [3.71, 6.36, 12.32], [2.64, 8.05, 12.9], [3.96, 9.62, 13.26], [5.27, 5.93, 14.05], [1.56, 7.62, 14.63], [5.27, 9.31, 15.21], [3.96, 5.62, 16.0], [2.64, 7.2, 16.37], [3.71, 8.89, 16.94], [2.64, 10.58, 17.52], [1.32, 6.65, 17.89], [5.27, 8.46, 18.68], [1.55, 10.16, 19.26], [2.59, 6.29, 19.88], [3.92, 8.15, 20.52], [2.61, 9.7, 21.0], [1.02, 5.9, 21.6], [5.21, 7.66, 22.04], [1.37, 9.08, 22.54], [2.82, 5.61, 23.07], [4.17, 7.4, 23.76], [0.74, 7.11, 25.06], [0.79, 3.71, 44.23], [2.08, 1.87, 44.34], [4.78, 5.54, 44.35], [3.42, 1.88, 42.45], [4.77, 3.71, 42.38], [2.08, 3.71, 42.37], [0.79, 3.71, 40.35], [2.13, 1.88, 40.39], [4.72, 1.88, 40.39], [3.43, 5.54, 38.4], [4.76, 3.71, 38.4], [2.09, 3.71, 38.4], [0.79, 3.71, 36.41], [2.13, 5.54, 36.41], [4.73, 1.88, 36.41], [3.43, 1.88, 34.41], [4.76, 3.71, 34.41], [2.09, 3.71, 34.41], [0.79, 3.71, 32.42], [2.13, 1.88, 32.42], [4.73, 5.54, 32.42], [3.43, 1.87, 30.45], [4.76, 3.69, 30.43], [2.08, 3.71, 30.42], [0.8, 3.71, 28.43], [2.14, 1.89, 28.41], [4.73, 1.89, 28.39], [3.42, 1.82, 26.49], [4.73, 3.74, 26.34], [2.11, 3.76, 26.45], [0.79, 7.38, 44.23], [2.08, 5.54, 44.34], [4.78, 9.21, 44.35], [3.42, 5.54, 42.45], [4.77, 7.37, 42.38], [2.08, 7.37, 42.37], [0.79, 7.38, 40.35], [2.13, 5.54, 40.39], [4.72, 5.54, 40.39], [3.43, 9.21, 38.4], [4.76, 7.38, 38.4], [2.09, 7.38, 38.4], [0.79, 7.38, 36.41], [2.13, 9.21, 36.41], [4.73, 5.54, 36.41], [3.43, 5.54, 34.41], [4.76, 7.38, 34.41], [2.09, 7.38, 34.41], [0.79, 7.38, 32.42], [2.13, 5.54, 32.42], [4.73, 9.21, 32.42], [3.42, 5.54, 30.46], [4.76, 7.38, 30.41], [2.09, 7.37, 30.45], [0.76, 7.38, 28.48], [2.13, 5.57, 28.44], [4.72, 5.48, 28.46], [3.42, 5.53, 26.55], [4.7, 7.39, 26.67], [2.1, 7.34, 26.3], [0.79, 0.05, 44.23], [2.08, 9.2, 44.34], [4.78, 1.88, 44.35], [3.42, 9.21, 42.45], [4.77, 0.05, 42.38], [2.08, 0.05, 42.37], [0.79, 0.05, 40.35], [2.13, 9.21, 40.39], [4.72, 9.21, 40.39], [3.43, 1.88, 38.4], [4.76, 0.05, 38.4], [2.09, 0.05, 38.4], [0.79, 0.05, 36.41], [2.13, 1.88, 36.41], [4.73, 9.21, 36.41], [3.43, 9.21, 34.41], [4.76, 0.05, 34.41], [2.09, 0.05, 34.41], [0.79, 0.05, 32.42], [2.13, 9.21, 32.42], [4.73, 1.88, 32.42], [3.42, 9.22, 30.45], [4.76, 0.07, 30.44], [2.08, 0.04, 30.4], [0.79, 0.05, 28.37], [2.13, 9.15, 28.42], [4.71, 9.27, 28.46], [3.42, 9.25, 26.52], [4.68, 0.04, 26.37], [2.12, 0.01, 26.54]], "relaxed_positions_A": [[3.92, 0.52, 6.85], [2.93, 1.99, 7.74], [3.73, 3.81, 7.55], [5.27, 10.91, 8.27], [1.24, 1.63, 8.67], [5.22, 3.47, 9.4], [1.57, 5.07, 10.03], [2.64, 1.29, 10.56], [3.95, 3.1, 11.37], [2.63, 4.66, 11.75], [1.08, 0.86, 12.32], [5.27, 2.55, 12.9], [1.32, 4.12, 13.26], [2.64, 0.44, 14.05], [4.2, 2.13, 14.63], [2.64, 3.82, 15.21], [1.32, 0.13, 16.0], [5.27, 1.7, 16.37], [1.08, 3.39, 16.94], [5.27, 5.08, 17.52], [3.96, 1.16, 17.89], [2.64, 2.97, 18.68], [4.19, 4.65, 19.27], [5.25, 0.83, 19.87], [1.31, 2.66, 20.59], [5.25, 4.19, 21.02], [3.67, 0.4, 21.58], [2.59, 2.14, 22.13], [4.01, 3.6, 22.59], [0.22, 0.05, 22.94], [1.71, 1.59, 23.88], [0.76, 3.27, 25.07], [1.28, 6.02, 6.85], [0.29, 7.49, 7.74], [1.09, 9.31, 7.55], [2.63, 5.41, 8.27], [3.87, 7.13, 8.67], [2.58, 8.97, 9.4], [4.2, 10.56, 10.03], [0.0, 6.79, 10.56], [1.32, 8.59, 11.37], [5.27, 10.15, 11.75], [3.71, 6.36, 12.32], [2.64, 8.05, 12.9], [3.96, 9.62, 13.26], [5.27, 5.93, 14.05], [1.56, 7.62, 14.63], [5.27, 9.31, 15.21], [3.96, 5.62, 16.0], [2.64, 7.2, 16.37], [3.71, 8.89, 16.94], [2.64, 10.58, 17.52], [1.32, 6.65, 17.89], [5.27, 8.46, 18.68], [1.54, 10.16, 19.25], [2.59, 6.3, 19.87], [3.92, 8.14, 20.52], [2.61, 9.69, 20.99], [1.02, 5.89, 21.59], [5.2, 7.64, 22.04], [1.37, 9.06, 22.53], [2.82, 5.6, 23.01], [4.19, 7.36, 23.78], [0.74, 7.08, 25.11], [0.78, 3.71, 44.29], [2.07, 1.87, 44.4], [4.77, 5.54, 44.41], [3.42, 1.88, 42.51], [4.76, 3.71, 42.44], [2.07, 3.71, 42.43], [0.78, 3.71, 40.42], [2.12, 1.88, 40.45], [4.72, 1.88, 40.45], [3.42, 5.54, 38.46], [4.76, 3.71, 38.46], [2.08, 3.71, 38.46], [0.78, 3.71, 36.47], [2.12, 5.54, 36.47], [4.72, 1.88, 36.47], [3.42, 1.88, 34.47], [4.76, 3.71, 34.48], [2.08, 3.71, 34.47], [0.78, 3.71, 32.48], [2.12, 1.88, 32.48], [4.72, 5.54, 32.48], [3.42, 1.87, 30.48], [4.76, 3.69, 30.49], [2.08, 3.71, 30.47], [0.8, 3.7, 28.47], [2.13, 1.89, 28.46], [4.71, 1.89, 28.43], [3.41, 1.83, 26.52], [4.73, 3.72, 26.36], [2.11, 3.76, 26.5], [0.78, 7.37, 44.29], [2.07, 5.54, 44.4], [4.77, 9.2, 44.41], [3.42, 5.54, 42.51], [4.76, 7.37, 42.44], [2.07, 7.37, 42.43], [0.78, 7.37, 40.42], [2.12, 5.54, 40.45], [4.72, 5.54, 40.45], [3.42, 9.2, 38.46], [4.76, 7.37, 38.46], [2.08, 7.37, 38.46], [0.78, 7.37, 36.47], [2.12, 9.2, 36.47], [4.72, 5.54, 36.47], [3.42, 5.54, 34.47], [4.76, 7.37, 34.48], [2.08, 7.37, 34.47], [0.78, 7.37, 32.48], [2.12, 5.54, 32.48], [4.72, 9.2, 32.48], [3.42, 5.53, 30.5], [4.75, 7.37, 30.47], [2.08, 7.37, 30.5], [0.76, 7.38, 28.52], [2.13, 5.57, 28.48], [4.72, 5.47, 28.5], [3.42, 5.54, 26.59], [4.68, 7.39, 26.72], [2.08, 7.34, 26.34], [0.78, 0.05, 44.29], [2.07, 9.2, 44.4], [4.77, 1.88, 44.41], [3.42, 9.2, 42.51], [4.76, 0.04, 42.44], [2.07, 0.04, 42.43], [0.78, 0.05, 40.42], [2.12, 9.2, 40.45], [4.72, 9.2, 40.45], [3.42, 1.88, 38.46], [4.76, 0.04, 38.46], [2.08, 0.05, 38.46], [0.78, 0.05, 36.47], [2.12, 1.88, 36.47], [4.72, 9.2, 36.47], [3.42, 9.2, 34.47], [4.76, 0.04, 34.48], [2.08, 0.05, 34.47], [0.78, 0.05, 32.48], [2.12, 9.2, 32.48], [4.72, 1.88, 32.48], [3.42, 9.22, 30.49], [4.76, 0.07, 30.48], [2.08, 0.04, 30.45], [0.78, 0.05, 28.42], [2.13, 9.15, 28.47], [4.71, 9.26, 28.51], [3.42, 9.24, 26.57], [4.7, 0.03, 26.44], [2.12, 0.01, 26.57]], "largest_force_eV_per_A": 0.029}, "notes_on_the_results": {"warnings": ["In r²SCAN's narrower gaps the two crystals' bands overlap, so charge that passes between them may make the offsets too small.", "The joined cell has rearranged, moving an atom of Cu in CuBSe₂ by 2.7 Å, and another search could end elsewhere.", "The crystals have begun to react or mix, and the values include that. These atoms have lost at least half of their shortest bonds to their own crystal, and are bonded to the other: 2 Cu of CuBSe₂ (from Se to O)."]}, "run_times": ["structure search with the learned potential PET-MAD and D3 (154 atoms): 484 s on 16 vCPUs (AMD EPYC).", "r²SCAN+rVV10 potentials and edges of a bulk crystal in our DFT code (8 atoms): 9 s on 16 vCPUs (AMD EPYC).", "HSE06 band edges of a bulk crystal in our DFT code (8 atoms): 15 s on 16 vCPUs (AMD EPYC).", "r²SCAN+rVV10 potentials and edges of a bulk crystal in our DFT code (3 atoms): 14 s on 16 vCPUs (AMD EPYC).", "HSE06 band edges of a bulk crystal in our DFT code (3 atoms): 74 s on 16 vCPUs (AMD EPYC).", "r²SCAN+rVV10 relaxation of a slab in our DFT code, 4 runs (90 to 154 atoms): 363 to 9,666 s each on 16 vCPUs (AMD EPYC, Intel Xeon).", "r²SCAN+rVV10 single point of a slab in our DFT code, 3 runs (90 to 154 atoms): 251 to 4,014 s each on 16 vCPUs (AMD EPYC, Intel Xeon).", "r²SCAN+rVV10 relaxation of a slab in our DFT code, 2 runs (64 atoms): 62 to 96 s each on 16 vCPUs (AMD EPYC).", "r²SCAN+rVV10 single point of a slab in our DFT code, 2 runs (64 atoms): 29 to 39 s each on 16 vCPUs (AMD EPYC)."]}